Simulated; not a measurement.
{"step": "SiCl3F* → SiCl3* + F*", "face": "NbSi₂(10-12)", "method": "r²SCAN+rVV10 single points in two plane-wave PAW programs, our DFT code and VASP 6.6.1 (at 600 eV, mostly on its GW or hard potentials, with real-space projectors and from a rough start in RPBE), on a saddle and the minima on its two sides, as rev-vdW-DF2 made them from a learned potential's path. They share the slab of 87 atoms, the k-mesh and the smearing. Both values are without spin, so that they can be compared. rev-vdW-DF2 found no moment at the saddle, though r²SCAN may have a lower, magnetic state. The minima needn't be the lowest states of the reactants and products, and a star marks what is adsorbed. This tests the programs, and says nothing of the functional's own error.", "bonded": {"before": "no bond to the slab", "top": "F to 1 Nb; Si to 1 Si", "after": "F to 1 Nb; Si to 1 Si"}, "top_above_the_minimum_before_it_eV": {"our DFT code": 0.589, "VASP": 0.592, "difference": "0.003 eV, 0.5% of their mean size"}, "top_above_the_minimum_after_it_eV": {"our DFT code": 0.393, "VASP": 0.417, "difference": "0.024 eV, 5.9% of their mean size"}, "run_times": ["r²SCAN+rVV10 single point on a slab in our DFT code, with a search for lower electronic states, 3 runs (92 atoms): 195 to 216 s each on 16 vCPUs (AMD EPYC)."]}